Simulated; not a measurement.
{"title": "A molecule breaks one of a surface atom's bonds (the etchant: F₂; the proton's relay: none; the surface: Ge(111), with one Cl on each top Ge atom; the site: 1; the bond: to *Ge (a back bond); the atom's end groups: Cl₂; the atom's bonds to the solid: 2; the earlier steps: 1 × Cl₂)", "sort": "a molecule breaks one of a surface atom's bonds", "series": [{"series": "A molecule breaks one of a surface atom's bonds (the proton's relay: none; the surface: Ge(111), with one Cl on each top Ge atom; the site: 1; the bond: to *Ge (a back bond); the atom's end groups: Cl₂; the atom's bonds to the solid: 2; the earlier steps: 1 × Cl₂)", "what_changes": "the etchant", "here": "F₂"}, {"series": "A molecule breaks one of a surface atom's bonds (the etchant: F₂; the proton's relay: none; the atom's end groups: Cl₂; the atom's bonds to the solid: 2; the earlier steps: 1 × Cl₂; the kind of bond: one to the solid)", "what_changes": "the surface and its site", "here": "Ge(111), with one Cl on each top Ge atom; site 1; (*Ge)₂GeCl₂; bond to *Ge (a back bond)"}, {"series": "A molecule breaks one of a surface atom's bonds (the etchant: F₂; the proton's relay: none; the surface: Ge(111), with one Cl on each top Ge atom; the site: 1; the atom's end groups at first: Cl; the kind of bond: one to the solid; the earlier steps' gas: Cl₂)", "what_changes": "the number of earlier steps on that atom", "here": "1, (*Ge)₂GeCl₂, bond to *Ge (a back bond)"}], "method": "The structures were to be converged with r²SCAN+rVV10 on a slab, in VASP 6.6.1, after any search for them with a learned potential.", "no_result": "The step wasn't searched, since the product of the earlier step (*Ge)₃GeCl + Cl₂(g) → (*Ge)₂GeCl₂ + *GeCl rearranged as it relaxed. ", "run_times": ["search for the lowest product with the learned potential PET-MAD and D3(BJ), 2 runs (74 atoms): 146 to 194 s each on 16 vCPUs (Intel Xeon).", "r²SCAN+rVV10 relaxation in VASP, with the learned potential PET-MAD choosing the steps, 3 runs (72 to 74 atoms): 608 to 1,222 s each on 16 vCPUs (AMD EPYC, Intel Xeon).", "r²SCAN+rVV10 single point in VASP, after a rough start in RPBE, 3 runs (72 to 74 atoms): 305 to 633 s each on 32 vCPUs (AMD EPYC).", "r²SCAN+rVV10 relaxation of a molecule in VASP, with the learned potential PET-MAD choosing the steps (2 atoms): 92 s on 8 vCPUs (AMD EPYC).", "r²SCAN+rVV10 single point of a molecule in VASP, after a rough start in RPBE (2 atoms): 130 s on 8 vCPUs (AMD EPYC)."]}